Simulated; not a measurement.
{"reaction": "Rh(CH2CHCH2)(CO)2 + NH3 → RhH(CH2CHCH2)(NH2)(CO)2", "what": "Oxidative addition in the gas: the metal inserts into the N–H bond of NH3.", "abbreviations": {"CH2CHCH2": "allyl"}, "about": "One reaction of two uncharged molecules in the gas. The first is a precursor for atomic layer or chemical vapour deposition, a fragment of one or the product of its earlier exchanges, and the other a co-reactant, etchant, by-product or radical that it may meet. Such reactions run where doses overlap, and are only analogues of those on a surface. The reaction was listed by rule, so the same pair may react faster in another way, and its molecules may never have been made. Each is taken as a monomer, though some, such as BH3 and many of Al's, dimerise. Formulas show which atoms are joined, and no multiple bonds.", "method": {"program": "PySCF 2.15.1, in Gaussian basis sets with density fitting. Elements beyond Kr have scalar-relativistic core potentials, and lighter ones no relativity.", "search": "The learned potential OrbMol-v2 searched each molecule's shapes, conformers and spins. It sought the path from random guesses with the bonds half made, and by drawing the free molecules together, and followed each saddle down on both sides. Isomers of one complex are taken to interconvert freely.", "structures": "The lowest few forms of each molecule and the lowest path's saddles were relaxed in ωB97X-D3(BJ), in def2-TZVP with def2-SVP on C and H. So were that path's intermediates, and the reactants' complex and the deepest one where the potential binds them by over 34 kJ/mol, in one whole spin. That functional also gave the harmonic vibrations (by finite differences), the dipoles, the Mayer bond orders and the Hirshfeld charges, whose free atoms are spherical, spin-restricted Hartree–Fock ones.", "energies": "Single points on those structures in def2-TZVPD, with no counterpoise correction. ωB97M-V is the main method, and each molecule has the spin that is lowest in it. Open shells are unrestricted, and so is a singlet saddle, pair's complex or molecule with a partly filled d shell, where ωB97X-D3(BJ) finds that lower. Those states were tested for stability only in that functional, from which the others start. The d⁰ molecules of Cr, Ru and Os were tested too, unless a doubt says otherwise, but are taken as open shells only where all four functionals prefer that by 8 kJ/mol or more, since exact exchange favours it. Other singlet molecules are restricted and untested. r²SCAN has no exact exchange, and usually puts barriers too low. Spin–orbit coupling is left out, but for the levels of free O, OH and halogen atoms, which are from separate first-order PBE0 runs in our DFT code.", "CCSD(T)": "On restricted Hartree–Fock orbitals with a frozen core, in def2-TZVPP, plus MP2's change on going to def2-QZVPP. It isn't extrapolated to a complete basis. Transition metals' outer s and p shells, and the d shells of Ga to Br and In to I, are correlated in these valence bases with no counterpoise correction, which overbinds their saddles and complexes (by up to 26 kJ/mol, or 39%, in a few tests in MP2).", "thermal_terms": "Ideal gases at 1 bar, of rigid rotors with unscaled harmonic vibrations, each in one conformer. The entropy of modes under about 100 cm⁻¹ is damped by Grimme's formula. All the methods share these terms.", "rates": "Transition-state theory from the free reactants over each saddle, with Eckart's tunnelling. That is in series with their meeting, as hard spheres 5 Å across, and with the products' parting, by detailed balance with such a meeting (or for a single product, with its falling apart at kT/h). They're forward rates, in the limit of high pressure, with any complex in a steady state. An error of 10 kJ/mol changes one eightfold at 300 °C. The shared entropies' error can be tenfold too, and isn't in the spread."}, "known_errors": ["Against measurements on small molecules, ωB97M-V missed three of our five marks. Its reaction enthalpies are off by 7 kJ/mol on average (8%) in 27 cases with no transition metal, which passed, and by 20 (24%) in 14 with one, which missed. Its 16 rates of abstraction are off threefold on average, which passed. Its 12 other rates are off twentyfold, and their changes between like cases by 106%, which missed. The worst are its only two of transition metals: Ti(NMe2)4 with NH3 is ten million times too slow, for no known reason, and Fe(CO)4 with H2, which changes spin, 20,000 times too fast. Its 20 activation energies are off by 7 kJ/mol (42%), which missed. In that order CCSD(T), which lacks that Ti case, is off by 6%, 16%, elevenfold, eightfold and 21%. Four more cases have no calculated rate. Nearly all the rates are of silanes and germanes, and none is of Mo, W, Ru, Rh or Ir, nor of an exchange between centres, a silylation, an addition to an oxo or a transfer of O.", "In 47 random cases with a rate, most of them small, a separate search from other random starts gave one over ten times higher in 1 (2%), by 300,000 times, and over ten times lower in 2.", "DFT refines only the potential's lowest saddle for a stage, unless that fails. "], "molecules": {"Rh(CH2CHCH2)(CO)2": {"spin": "singlet", "charges_e": ["Rh +0.16"], "dipole_D": 2.03, "symmetry_number": 1}, "NH3": {"spin": "singlet", "reacting_bonds": ["N–H 1.01 Å, order 1.00"], "charges_e": ["N -0.33"], "dipole_D": 1.7, "symmetry_number": 3}, "RhH(CH2CHCH2)(NH2)(CO)2": {"spin": "singlet", "reacting_bonds": ["Rh–N 2.07 Å, order 0.82", "Rh–H 1.56 Å, order 0.84"], "charges_e": ["Rh +0.34"], "dipole_D": 1.78, "symmetry_number": 1}}, "the_parted_bond_in_the_product": "N–H 2.49 Å, order 0.05", "reaction_enthalpy_at_298_K_kJ_mol": {"ωB97M-V": 121.1, "PW6B95-D3(BJ)": 130.9, "PBE0-D3(BJ)": 123.4, "r²SCAN-D4": 101.0, "CCSD(T)": 114.6, "range": "29.9 kJ/mol, 25% of their mean size", "signs": "agree"}, "of_which_zero_point_kJ_mol": 3.1, "reaction_entropy_at_298_K_J_mol_K": -149.4, "ωB97M-V_reaction_free_energy_at_1_bar_kJ_mol": {"100 °C": 176.9, "200 °C": 191.8, "300 °C": 206.5, "400 °C": 220.9}, "paths": [{"whole_spin": "singlet", "tries": 248, "path": "The lowest found. A lower one may exist.", "stages": [{"saddle_between": "the reactants' complex and the product, by descents on the potential, whose saddle is like this one", "imaginary_mode_cm-1": "1038i", "enthalpy_over_the_free_reactants_at_298_K_kJ_mol": {"ωB97M-V": 171.2, "PW6B95-D3(BJ)": 177.8, "PBE0-D3(BJ)": 167.8, "r²SCAN-D4": 145.4, "CCSD(T)": 161.5, "range": "32.4 kJ/mol, 20% of their mean size", "signs": "agree"}, "of_which_zero_point_kJ_mol": -2.3, "entropy_at_298_K_J_mol_K": -148.9, "parting": ["N–H 1.61 Å, order 0.37"], "forming": ["Rh–N 2.11 Å, order 0.60", "Rh–H 1.57 Å, order 0.61"], "charge_on_the_first_reactants_atoms_e": 0.16, "structure_Å": "Rh 0.00 0.00 0.00; C 0.96 -2.29 0.56; H 1.11 -1.91 1.57; H 0.45 -3.25 0.44; C 1.52 -1.67 -0.52; H 1.40 -2.13 -1.51; C 2.03 -0.30 -0.47; H 2.45 0.09 -1.40; H 2.62 -0.02 0.41; C -0.39 0.33 -1.83; O -0.61 0.60 -2.91; C -1.85 -0.09 0.59; O -2.92 -0.11 0.95; N 0.66 0.57 1.92; H 0.24 1.42 0.62; H 0.00 1.03 2.54; H 1.52 1.12 1.97"}]}], "rates": {"°C": [100, 200, 300, 400], "log10_rate_constant_cm3_per_molecule_and_s": {"ωB97M-V": [-37.8, -32.7, -29.3, -26.8], "PW6B95-D3(BJ)": [-38.7, -33.4, -29.9, -27.4], "PBE0-D3(BJ)": [-37.4, -32.3, -29.0, -26.6], "r²SCAN-D4": [-34.2, -29.8, -26.9, -24.8], "CCSD(T)": [-36.5, -31.6, -28.4, -26.1], "range": [4.5, 3.6, 3.0, 2.6]}, "ωB97M-V_log10_chance_per_collision": [-28.6, -23.5, -20.1, -17.7], "ωB97M-V_limited_at_300_°C_by": "a saddle", "ωB97M-V_tunnelling_factor_at_the_highest_saddle": [2.1, 1.6, 1.4, 1.2]}, "doubts": ["A single product has to lose its energy in collisions, so at a reactor's low pressure the rate can be far lower, or the product may fall apart in another way.", "Some of these results are doubtful; see the notes after them."], "notes_on_the_results": {"doubts": ["In ωB97X-D3(BJ) RhH(CH2CHCH2)(NH2)(CO)2 has a singlet form at least 64 kJ/mol lower, in which a new C–N bond has formed, so it may not last."]}, "run_times": ["search over shapes, conformers and spins, with the learned potential OrbMol-v2, 3 runs (4 to 17 atoms): 12 to 91 s each on 4 vCPUs (AMD EPYC, Intel Xeon).", "ωB97X-D3(BJ) relaxations and vibrations, and single points in four functionals, in PySCF, 2 runs (13 to 17 atoms): 844 to 2,502 s each on 8 vCPUs (Intel Xeon).", "ωB97X-D3(BJ) relaxations and vibrations, and single points in four functionals, in PySCF (4 atoms): 16 s on 4 vCPUs (AMD EPYC).", "search for a reaction's path, with the learned potential OrbMol-v2, 3 runs (17 atoms): 418 to 483 s each on 16 vCPUs (AMD EPYC).", "ωB97X-D3(BJ) saddle search and vibrations, and single points in four functionals, in PySCF (17 atoms): 939 s on 8 vCPUs (AMD EPYC).", "CCSD(T) in a triple-zeta basis, and MP2 in that and a quadruple-zeta one, in PySCF, 2 runs (17 atoms): 6,031 to 6,900 s each on 32 vCPUs (AMD EPYC).", "CCSD(T) in a triple-zeta basis, and MP2 in that and a quadruple-zeta one, in PySCF (13 atoms): 2,794 s on 16 vCPUs (AMD EPYC).", "CCSD(T) in a triple-zeta basis, and MP2 in that and a quadruple-zeta one, in PySCF (4 atoms): 8 s on 4 vCPUs (AMD EPYC)."]}